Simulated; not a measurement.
{"series": "Reactions of TaH3Cp2 in the gas: insertion at Ta–H", "what_changes": "the other molecule", "about": "These values are gathered from the members' own records, and the series may have further members that aren't given here. A pair of members is compared in the methods that have both. The methods disagree on it if two put it in opposite orders, each by more than any stated margin, and it's otherwise too close to tell if one is within that margin. Signs are counted likewise. A percentage is null where the mean size is within the margin. Agreement between methods doesn't show that they're right.", "quantities": [{"quantity": "the reaction's enthalpy at 298 K, in kJ/mol", "methods_and_checks": ["Single points in def2-TZVPD in PySCF, on ωB97X-D3(BJ) structures (or in a few cases ωB97X-V's) that the learned potential OrbMol-v2 proposed, with harmonic thermal terms. Each is one reaction of free molecules in the gas, which was listed by rule, and the pair may react faster in another way. Against measurements on small molecules, ωB97M-V missed three of our five marks. Its reaction enthalpies are off by 7 kJ/mol on average (8%) in 27 cases with no transition metal, which passed, and by 20 (24%) in 14 with one, which missed. Its 16 rates of abstraction are off threefold on average, which passed. Its 12 other rates are off twentyfold, and their changes between like cases by 106%, which missed. The worst are its only two of transition metals: Ti(NMe2)4 with NH3 is ten million times too slow, for no known reason, and Fe(CO)4 with H2, which changes spin, 20,000 times too fast. Its 20 activation energies are off by 7 kJ/mol (42%), which missed. In that order CCSD(T), which lacks that Ti case, is off by 6%, 16%, elevenfold, eightfold and 21%. Four more cases have no calculated rate. Nearly all the rates are of silanes and germanes, and none is of Mo, W, Ru, Rh or Ir, nor of an exchange between centres, a silylation, an addition to an oxo or a transfer of O."], "members": [{"member": "TaH3Cp2 + GeH2 → TaH2(GeH3)Cp2 (Cp is cyclopentadienyl, C5H5)", "note": "Its own record has doubts.", "ωB97M-V": -205.6, "PW6B95-D3(BJ)": -213.6, "PBE0-D3(BJ)": -226.3, "r²SCAN-D4": -223.1}, {"member": "TaH3Cp2 + SiCl2 → TaH2(SiHCl2)Cp2 (Cp is cyclopentadienyl, C5H5)", "note": "Its own record has doubts.", "ωB97M-V": -213.9, "PW6B95-D3(BJ)": -228.1, "PBE0-D3(BJ)": -237.3, "r²SCAN-D4": -227.3}, {"member": "TaH3Cp2 + SiF2 → TaH2(SiHF2)Cp2 (Cp is cyclopentadienyl, C5H5)", "note": "Its own record has doubts.", "ωB97M-V": -189.7, "PW6B95-D3(BJ)": -208.3, "PBE0-D3(BJ)": -216.7, "r²SCAN-D4": -215.6}, {"member": "TaH3Cp2 + SiH2 → TaH2(SiH3)Cp2 (Cp is cyclopentadienyl, C5H5)", "note": "Its own record has doubts.", "ωB97M-V": -261.9, "PW6B95-D3(BJ)": -277.5, "PBE0-D3(BJ)": -287.1, "r²SCAN-D4": -283.9}, {"member": "TaH3Cp2 + SiHCl → TaH2(SiH2Cl)Cp2 (Cp is cyclopentadienyl, C5H5)", "note": "Its own record has doubts.", "ωB97M-V": -253.1, "PW6B95-D3(BJ)": -268.6, "PBE0-D3(BJ)": -277.7, "r²SCAN-D4": -271.8}], "agreement": {"margin": 4.0, "all methods": {"on_each_member's_sign": {"agree": 5, "disagree": 0}, "on_each_pair's_order": {"agree": 10, "disagree": 0}}, "PW6B95-D3(BJ) against ωB97M-V": {"on_each_member's_sign": {"agree": 5, "disagree": 0}, "on_each_pair's_order": {"agree": 10, "disagree": 0}, "mean_difference": -14.4, "mean_absolute_difference_as_percent_of_the_mean_size": 6.4, "mean_absolute_difference_in_changes_between_members_as_percent_of_their_mean_size": 11.8}, "PBE0-D3(BJ) against ωB97M-V": {"on_each_member's_sign": {"agree": 5, "disagree": 0}, "on_each_pair's_order": {"agree": 10, "disagree": 0}, "mean_difference": -24.2, "mean_absolute_difference_as_percent_of_the_mean_size": 10.8, "mean_absolute_difference_in_changes_between_members_as_percent_of_their_mean_size": 7.5}, "r²SCAN-D4 against ωB97M-V": {"on_each_member's_sign": {"agree": 5, "disagree": 0}, "on_each_pair's_order": {"agree": 10, "disagree": 0}, "mean_difference": -19.5, "mean_absolute_difference_as_percent_of_the_mean_size": 8.7, "mean_absolute_difference_in_changes_between_members_as_percent_of_their_mean_size": 15.4}}}, {"quantity": "the enthalpy of the fastest path's highest saddle over the free reactants at 298 K, in kJ/mol", "methods_and_checks": ["Single points in def2-TZVPD in PySCF, on ωB97X-D3(BJ) structures (or in a few cases ωB97X-V's) that the learned potential OrbMol-v2 proposed, with harmonic thermal terms. Each is one reaction of free molecules in the gas, which was listed by rule, and the pair may react faster in another way. Against measurements on small molecules, ωB97M-V missed three of our five marks. Its reaction enthalpies are off by 7 kJ/mol on average (8%) in 27 cases with no transition metal, which passed, and by 20 (24%) in 14 with one, which missed. Its 16 rates of abstraction are off threefold on average, which passed. Its 12 other rates are off twentyfold, and their changes between like cases by 106%, which missed. The worst are its only two of transition metals: Ti(NMe2)4 with NH3 is ten million times too slow, for no known reason, and Fe(CO)4 with H2, which changes spin, 20,000 times too fast. Its 20 activation energies are off by 7 kJ/mol (42%), which missed. In that order CCSD(T), which lacks that Ti case, is off by 6%, 16%, elevenfold, eightfold and 21%. Four more cases have no calculated rate. Nearly all the rates are of silanes and germanes, and none is of Mo, W, Ru, Rh or Ir, nor of an exchange between centres, a silylation, an addition to an oxo or a transfer of O."], "members": [{"member": "TaH3Cp2 + GeH2 → TaH2(GeH3)Cp2 (Cp is cyclopentadienyl, C5H5)", "note": "Its own record has doubts.", "ωB97M-V": -81.1, "PW6B95-D3(BJ)": -95.9, "PBE0-D3(BJ)": -100.0, "r²SCAN-D4": -103.1}, {"member": "TaH3Cp2 + SiCl2 → TaH2(SiHCl2)Cp2 (Cp is cyclopentadienyl, C5H5)", "note": "Its own record has doubts.", "ωB97M-V": -47.4, "PW6B95-D3(BJ)": -65.6, "PBE0-D3(BJ)": -68.3, "r²SCAN-D4": -64.2}, {"member": "TaH3Cp2 + SiF2 → TaH2(SiHF2)Cp2 (Cp is cyclopentadienyl, C5H5)", "note": "Its own record has doubts.", "ωB97M-V": -10.1, "PW6B95-D3(BJ)": -33.5, "PBE0-D3(BJ)": -33.8, "r²SCAN-D4": -35.8}, {"member": "TaH3Cp2 + SiH2 → TaH2(SiH3)Cp2 (Cp is cyclopentadienyl, C5H5)", "note": "Its own record has doubts.", "ωB97M-V": -103.1, "PW6B95-D3(BJ)": -124.0, "PBE0-D3(BJ)": -128.9, "r²SCAN-D4": -129.3}, {"member": "TaH3Cp2 + SiHCl → TaH2(SiH2Cl)Cp2 (Cp is cyclopentadienyl, C5H5)", "note": "Its own record has doubts.", "ωB97M-V": -82.0, "PW6B95-D3(BJ)": -101.2, "PBE0-D3(BJ)": -105.6, "r²SCAN-D4": -103.8}], "agreement": {"margin": 4.0, "all methods": {"on_each_member's_sign": {"agree": 5, "disagree": 0}, "on_each_pair's_order": {"agree": 9, "disagree": 0, "too_close_to_tell": 1}}, "PW6B95-D3(BJ) against ωB97M-V": {"on_each_member's_sign": {"agree": 5, "disagree": 0}, "on_each_pair's_order": {"agree": 9, "disagree": 0, "too_close_to_tell": 1}, "mean_difference": -19.3, "mean_absolute_difference_as_percent_of_the_mean_size": 29.8, "mean_absolute_difference_in_changes_between_members_as_percent_of_their_mean_size": 9.0}, "PBE0-D3(BJ) against ωB97M-V": {"on_each_member's_sign": {"agree": 5, "disagree": 0}, "on_each_pair's_order": {"agree": 9, "disagree": 0, "too_close_to_tell": 1}, "mean_difference": -22.6, "mean_absolute_difference_as_percent_of_the_mean_size": 34.9, "mean_absolute_difference_in_changes_between_members_as_percent_of_their_mean_size": 7.5}, "r²SCAN-D4 against ωB97M-V": {"on_each_member's_sign": {"agree": 5, "disagree": 0}, "on_each_pair's_order": {"agree": 9, "disagree": 0, "too_close_to_tell": 1}, "mean_difference": -22.5, "mean_absolute_difference_as_percent_of_the_mean_size": 34.8, "mean_absolute_difference_in_changes_between_members_as_percent_of_their_mean_size": 10.3}}}]}